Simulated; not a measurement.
{"series": "Substitutional Co at the 1/2⟨110⟩ 60° dislocation in fcc elements", "what_changes": "the host", "about": "These values are gathered from the members' own records, and the series may have further members that aren't given here. A pair of members is compared in the methods that have both. The methods disagree on it if two put it in opposite orders, each by more than any stated margin, and it's otherwise too close to tell if one is within that margin. Signs are counted likewise. A percentage is null where the mean size is within the margin. Agreement between methods doesn't show that they're right.", "quantities": [{"quantity": "the binding energy at the best place found, in eV (positive for attraction)", "methods_and_checks": ["Plane-wave PAW DFT, on periodic arrays of dislocations 1 to 4 nm apart. PBEsol relaxed the structures, or RPBE those of Fe, Co and Ni, and the other methods are single points. This kind of calculation narrowly missed its check against measurements. r²SCAN gave 9 of 13 bindings within a factor of 1.5 (median error 18%), while H in Al, N in Fe, O in Ta and Ag in Al were 36 to 70% too weak. Differences between like cases had 13 of 16 signs right, but a median error of 53%, where 50% was allowed. That covers only the hosts Al, Fe, Ni, Cu, Ag, Ta and W."], "members": [{"member": "Al", "PBEsol": 0.4}, {"member": "Cu", "note": "Its record lists doubts.", "PBEsol": 0.02, "r²SCAN": 0.01, "RPBE": 0.03}, {"member": "Rh", "note": "Its record lists doubts.", "r²SCAN": 0.3}, {"member": "Ir", "note": "Its record lists doubts."}, {"member": "Pt", "note": "Its record lists doubts.", "PBEsol": 0.05, "r²SCAN": 0.02, "RPBE": 0.03}, {"member": "Au", "PBEsol": 0.1, "r²SCAN": 0.09, "RPBE": 0.07}]}]}